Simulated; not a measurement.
{"property": "cleavage with guests", "host": "Ru", "host_structure": "hcp", "plane": "(0 0 0 1)", "guest": "Mn on Ru sites", "coverage": "3.95 per nm², which is 1 in 4 of the plane's own cells", "series": ["The cleavage of hcp Ru on (0 0 0 1), with guests on Ru sites, 1 in 4 cells", "The cleavage of hcp Ru on (0 0 0 1), with Mn on Ru sites"], "definition": "The guests lie in an ordered sheet at the cut. The work of separation is the energy to part the crystal at a cut, per unit area, and so is the sum of the two new faces' energies. The rigid one moves the two sides apart with no atom relaxed, and the traction is its slope with the opening. The relaxed work's change for each guest is the guest's energy on the new face less that in the crystal, which is the segregation energy in Rice and Wang's theory of embrittlement. A negative one weakens the crystal. The number of guests is fixed, as in a fast fracture, and every cell is neutral. The relaxed work takes them from their lowest form in the crystal to their lowest on a face, and the rigid one parts the crystal as it has relaxed around them. The rigid values are those of one cut. The cut one layer further along, or one that leaves the guests on the other half, can be weaker. Other defects of the same atoms in the crystal, such as an interstitial guest beside a vacancy, weren't searched, and may be lower. The z axis is the plane's normal, so a slab's upper face is (0 0 0 1).", "method": "r²SCAN in VASP 6.6.1 (a patched build), on 32 sites that are 17.0 Å thick, in a cell of 5.41 × 5.41 Å at 60°, with about 12.5 Å of vacuum once they're apart. The learned potential PET-MAD ranked the plane's cuts, of which r²SCAN's lowest was taken, and searched the clean faces for a reconstruction in this cell. It then relaxed the guest from the faces' outermost Ru sites, and from each sort of Ru site in the crystal, in 22 relaxations. r²SCAN relaxed the lowest forms, and every value and structure here is DFT's. In the crystal the plane's lattice and the cell's lean were held, and its height relaxed on the coarser mesh, so the traction at no opening isn't quite zero. The guest started from 10.5 and 3.5 μB, which VASP spreads over all its valence electrons, so that its d shell gets under half. In the guest's relaxations, the host's own atoms were given moments only on a face whose clean form has some. Proposed forms in which a layer peels off, or a whole dense plane of a clean face slides onto other sites, were left out, since in a metastable crystal they begin another phase. The slab's middle, with 8 of its atoms, was held as in the crystal. The rest was relaxed on 25 k-points, and the energy is on 75 k-points, with Methfessel–Paxton smearing of 0.16 eV and, where its faces differ, a dipole correction. A relaxation had that only if the slab has a gap and its two vacuum levels differ by over 1 eV. The closed cell has the same points in the plane, and its cut was opened by lengthening its third vector, with fewer points along that as it opens, which can move the curve's tail by up to 3% of the work. All values are from plane waves to 600 eV and the PAW datasets Ru_sv_GW and Mn_sv_GW. Stresses were corrected for the basis's Pulay stress. Moments, parallel on each face, were tried on any d elements among the atoms that lose bonds. A magnetic state is given if it's over 4 meV lower, so where moments are just setting in, a traction can be too high by a few per cent of the peak. PBEsol, RPBE and r²SCAN+rVV10 repeated the key energies, and the traction at r²SCAN's peak, as single points on its structures, strained to their own lattices, but for r²SCAN+rVV10, which is on r²SCAN's. The other functionals had the starting moments of r²SCAN's magnetic states, and tried no others. Bader's charges are from critic2. Neighbours are listed out to 3.22 Å, or to 1.22 times the nearest one's distance if that is more, and gaps are those on the k-mesh. There is no spin–orbit coupling, zero-point motion or temperature.", "known_errors": "On the cases calculated so far, the main method missed its check against published measurements, most of them taken from abstracts or at second hand: against solutes' measured enthalpies of segregation to elements' surfaces, the sign was right in 63 of 69. The size was off by 85% (0.33 eV) at the median of 30, and typically 1.7 times the measured one, and the order was right in 87% of the pairs whose measurements differ by over 30%. In a few tests, a finer k-mesh, a thicker slab or single points in a second code, our DFT code, moved a guest's change in the relaxed work by about 0.01 eV, or under 1% of its cell's work. A harder search of 9 random cases moved none by over 0.01 eV. Those forms are included, but a face, or a guest on a site, may have a lower one too. The changes in the rigid work and the traction depend far more on the guest's form, and on how it lies to the cut: with N in AlN, two equally low forms give the first as 0.0 and −1.0 eV. ", "doubts": ["Some of these results are doubtful; see the notes after them."], "change_in_the_relaxed_work_eV_per_guest": {"r2SCAN": -0.56, "PBEsol": -0.1, "RPBE": -0.27, "r2SCAN+rVV10": -0.58}, "agreement_on_that_change": "The methods agree on the sign. They span 0.48 eV, or 127% of their mean size.", "change_in_the_relaxed_work_percent": {"r2SCAN": -6.2, "PBEsol": -1.0, "RPBE": -3.5, "r2SCAN+rVV10": -5.6}, "change_in_the_rigid_work_eV_per_guest": {"r2SCAN": -0.62, "PBEsol": -0.19, "RPBE": -0.34, "r2SCAN+rVV10": -0.66}, "change_in_the_peak_traction_percent": {"r2SCAN": -7.5, "PBEsol": -2.9, "RPBE": -5.4, "r2SCAN+rVV10": -7.2}, "agreement_on_the_traction's_change": "The methods agree on the sign. They span 4.6 percentage points, or 80% of their mean size.", "relaxed_work_of_separation_J_per_m2": {"with_guests": {"r2SCAN": 5.38, "PBEsol": 6.06, "RPBE": 4.7, "r2SCAN+rVV10": 6.16}, "clean": {"r2SCAN": 5.74, "PBEsol": 6.12, "RPBE": 4.87, "r2SCAN+rVV10": 6.53}}, "peak_traction_GPa": {"with_guests": {"r2SCAN": 36.7, "PBEsol": 40.9, "RPBE": 33.0, "r2SCAN+rVV10": 39.0}, "clean": {"r2SCAN": 39.6, "PBEsol": 42.1, "RPBE": 34.9, "r2SCAN+rVV10": 42.0}}, "cut": {"bonds_broken_in_the_cell": "12 Ru–Ru of 2.64 Å", "outermost_atoms": "4 Ru on both faces", "gap_between_its_atomic_planes_ang": 2.13}, "perfect_crystal_r2SCAN": {"space_group": "P6_3/mmc (194)", "conventional_cell_to_which_the_indices_refer": {"a_ang": 2.704, "c_ang": 4.26, "gamma": 120.0}, "atoms": [{"element": "Ru", "neighbours_ang": "6 Ru at 2.641, 6 Ru at 2.704", "bader_charge_e": 0.0}]}, "guest_in_the_crystal_r2SCAN": {"distance_from_the_cut's_middle_ang": 1.07, "neighbours_ang": "6 Ru at 2.646, 6 Ru at 2.704", "bader_charge_e": 0.68, "moment_muB": 3.08, "expansion_along_the_normal_on_the_coarser_mesh_ang": -0.05, "that_on_the_finer_mesh_estimated_from_its_remaining_stress_ang": 0.02, "starts_on_the_coarser_mesh": [{"start": "one of the search's, from 10.5 μB on the guest", "ended": "as the one given"}, {"start": "one of the search's, from 3.5 μB on the guest", "energy_eV": 0.0}], "structure": {"cell_ang": [[5.408, 0.0, 0.0], [2.704, 4.684, 0.0], [0.0, 0.0, 16.992]], "atoms_ang": ["Ru -1.352 -0.777 1.076", "Ru -1.352 0.781 3.183", "Ru -1.352 -0.781 5.312", "Ru -1.352 0.781 7.434", "Ru -1.352 -0.781 9.556", "Ru -1.352 0.781 11.685", "Ru -1.352 -0.777 13.792", "Ru -0.003 1.560 1.076", "Ru -0.002 3.124 3.191", "Ru 0.000 1.561 5.312", "Ru 0.000 3.123 7.434", "Ru 0.000 1.561 9.556", "Ru -0.002 3.124 11.677", "Ru -0.003 1.560 13.792", "Ru -0.005 3.126 15.930", "Ru 1.352 -0.781 1.058", "Ru 1.352 0.778 3.191", "Ru 1.352 -0.781 5.306", "Ru 1.352 0.780 7.434", "Ru 1.352 -0.781 9.562", "Ru 1.352 0.778 11.677", "Ru 1.352 -0.781 13.810", "Ru 1.352 0.774 15.930", "Ru 2.707 1.560 1.076", "Ru 2.706 3.124 3.191", "Ru 2.704 1.561 5.312", "Ru 2.705 3.123 7.434", "Ru 2.704 1.561 9.556", "Ru 2.706 3.124 11.677", "Ru 2.707 1.560 13.792", "Ru 2.710 3.126 15.930", "Mn -1.352 0.781 15.930"]}}, "guest_on_a_face_r2SCAN": {"face": "upper", "height_over_the_host's_outermost_atom_ang": 0.17, "neighbours_ang": "9 Ru at 2.712", "bader_charge_e": 0.67, "moment_muB": 3.73, "work_function_eV": {"upper_face": 4.8, "lower_face": 4.99}, "moment_muB_per_cell": 2.26, "starts_on_the_coarser_mesh": [{"start": "one of the search's, from 10.5 μB on the guest", "ended": "as the one given"}, {"start": "one of the search's, from 3.5 μB on the guest", "energy_eV": 0.0}], "structure": {"cell_ang": [[5.408, 0.0, 0.0], [2.704, 4.684, 0.0], [0.0, 0.0, 27.4]], "atoms_ang": ["Ru -1.351 -0.784 6.337", "Ru -1.351 0.780 8.387", "Ru -1.351 -0.781 10.516", "Ru -1.351 0.780 12.641", "Ru -1.351 -0.781 14.771", "Ru -1.351 0.780 16.899", "Ru -1.351 -0.768 19.010", "Ru 0.004 1.563 6.337", "Ru 0.001 3.123 8.378", "Ru 0.001 1.561 10.516", "Ru 0.001 3.122 12.641", "Ru 0.001 1.561 14.771", "Ru -0.006 3.126 16.883", "Ru -0.010 1.555 19.010", "Ru 0.011 3.116 21.073", "Ru 1.353 -0.781 6.342", "Ru 1.353 0.780 8.378", "Ru 1.353 -0.781 10.518", "Ru 1.353 0.780 12.641", "Ru 1.353 -0.781 14.771", "Ru 1.353 0.772 16.883", "Ru 1.353 -0.781 19.029", "Ru 1.353 0.792 21.073", "Ru 2.702 1.563 6.337", "Ru 2.706 3.123 8.378", "Ru 2.705 1.561 10.516", "Ru 2.705 3.122 12.641", "Ru 2.705 1.561 14.771", "Ru 2.712 3.126 16.883", "Ru 2.717 1.555 19.010", "Ru 2.695 3.116 21.073", "Mn -1.351 0.780 21.241"]}}, "clean_slab_r2SCAN": {"work_function_eV": 4.99, "largest_move_from_the_crystal's_sites_ang": 0.09}, "rigid_opening_with_guests_r2SCAN": {"columns": ["opening_ang", "energy_J_per_m2", "traction_GPa", "largest_moment_muB"], "rows": ["0 | 0.0 | -1.15 | 3.08", "0.25 | 0.421 | 29.2 | 3.34", "0.45 | 1.086 | 36.0 | 3.46", "0.56 | 1.485 | 36.7 | 3.5", "0.65 | 1.812 | 36.3 | 3.53", "0.9 | 2.673 | 32.2 | 3.58", "1.4 | 3.983 | 20.4 | 3.64", "2.2 | 5.021 | 7.43 | 3.67", "apart | 5.523 | – | 3.67"]}, "rigid_opening_clean_r2SCAN": {"columns": ["opening_ang", "energy_J_per_m2", "traction_GPa"], "rows": ["0 | 0.0 | 0.15", "0.25 | 0.514 | 33.9", "0.45 | 1.261 | 39.5", "0.5 | 1.456 | 39.6", "0.65 | 2.04 | 38.6", "0.9 | 2.95 | 34.0", "1.4 | 4.334 | 21.6", "2.2 | 5.421 | 7.57", "apart | 5.916 | –"]}, "notes_on_the_results": {"doubts": ["r²SCAN gave the host's atoms at the faces moments of up to 0.49 μB, though the crystal isn't a magnet. It tends to overstate metals' magnetism."]}, "run_times": ["r²SCAN relaxation of the crystal, in VASP (2 atoms): 491 s on 16 vCPUs (AMD EPYC).", "a search of cuts and their faces on the learned potential PET-MAD (8 atoms): 147 s on 16 vCPUs (AMD EPYC).", "r²SCAN relaxation of a slab, in VASP (8 atoms): 353 s on 16 vCPUs (AMD EPYC).", "r²SCAN trial of moments, in VASP (8 atoms): 485 s on 16 vCPUs (AMD EPYC).", "r²SCAN relaxation of a slab, from a shake, in VASP (8 atoms): 817 s on 16 vCPUs (AMD EPYC).", "a search of faces in a wider cell on the learned potential PET-MAD (32 atoms): 318 s on 16 vCPUs (AMD EPYC).", "r²SCAN relaxation of a slab, in VASP, 3 runs (32 atoms): 569 to 5,354 s each on 32 vCPUs (AMD EPYC, Intel Xeon).", "r²SCAN trial of moments, in VASP (32 atoms): 3,075 s on 32 vCPUs (AMD EPYC).", "r²SCAN relaxation of a slab, from a shake, in VASP (32 atoms): 7,187 s on 32 vCPUs (AMD EPYC).", "a search of a guest's sites on the learned potential PET-MAD (32 atoms): 76 s on 16 vCPUs (AMD EPYC).", "r²SCAN single point of the closed cell, in VASP, 3 runs (32 atoms): 388 to 1,591 s each on 32 vCPUs (AMD EPYC, Intel Xeon).", "r²SCAN single point of a slab, in VASP, 4 runs (32 atoms): 1,122 to 6,430 s each on 32 vCPUs (AMD EPYC).", "r²SCAN single point of a partly opened cut, in VASP, 14 runs (32 atoms): 675 to 3,957 s each on 32 vCPUs (AMD EPYC, Intel Xeon).", "PBEsol relaxation of the crystal, in VASP (2 atoms): 73 s on 16 vCPUs (AMD EPYC).", "PBEsol single point of the closed cell, in VASP, 3 runs (32 atoms): 603 to 2,736 s each on 32 vCPUs (AMD EPYC).", "PBEsol single point of a slab, in VASP, 4 runs (32 atoms): 513 to 2,418 s each on 32 vCPUs (AMD EPYC).", "PBEsol single point of a partly opened cut, in VASP, 2 runs (32 atoms): 635 to 1,492 s each on 32 vCPUs (AMD EPYC, Intel Xeon).", "RPBE relaxation of the crystal, in VASP (2 atoms): 80 s on 16 vCPUs (AMD EPYC).", "RPBE single point of the closed cell, in VASP, 2 runs (32 atoms): 591 to 1,617 s each on 32 vCPUs (AMD EPYC).", "RPBE single point of a slab, in VASP, 4 runs (32 atoms): 513 to 2,583 s each on 32 vCPUs (AMD EPYC, Intel Xeon).", "RPBE single point of a partly opened cut, in VASP, 2 runs (32 atoms): 788 to 1,563 s each on 32 vCPUs (AMD EPYC).", "r²SCAN+rVV10 single point of the closed cell, in VASP, 2 runs (32 atoms): 766 to 1,792 s each on 32 vCPUs (AMD EPYC).", "r²SCAN+rVV10 single point of a slab, in VASP, 4 runs (32 atoms): 769 to 4,660 s each on 32 vCPUs (AMD EPYC).", "r²SCAN+rVV10 single point of a partly opened cut, in VASP, 2 runs (32 atoms): 1,291 to 3,042 s each on 32 vCPUs (AMD EPYC, Intel Xeon).", "r²SCAN relaxation of the crystal with its guest, in VASP, 2 runs (32 atoms): 2,355 to 3,030 s each on 32 vCPUs (AMD EPYC)."]}